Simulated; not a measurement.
{"formula": "RbRa2BiO5", "space_group": "Immm", "property": "Bader charges", "method": {"name": "r²SCAN, with Bader's analysis of the density", "program": "our DFT code", "known_error": "In our tests on over 100 crystals, our DFT code's and VASP's mean charges of an element differed by 0.01 e in the median, and by about 0.3 e at most, in perchlorates, where our DFT code's match a calculation with all the electrons."}, "notes": ["A Bader charge is not an oxidation state: in a salt it's usually smaller, and in an alloy it also counts how the atoms share the space.", "Our own script averages the atoms' charges, and gives any maximum of the density on a bond between two like atoms of a non-metal or metalloid to those atoms.", "The values leave out spin–orbit coupling.", "The remaining notes are on the crystal's structure and ground state.", "Nearly all the compounds of Ra from which the hull is built are copies of like elements' compounds, so a missing competing phase is likelier than usual.", "The gap in r²SCAN is typically 20 to 30% too narrow, by our tests."], "values": {"mean_charges_e": {"Rb": 0.85, "Ra": 1.58, "Bi": 2.5, "O": -1.3}, "mean_basin_volumes_Å3": {"Rb": 27.6, "Ra": 28.7, "Bi": 12.8, "O": 16.6}}, "structure": {"cell": {"a": 4.338, "b": 6.681, "c": 12.476}, "sites": [["Rb", "2a", 0, 0, 0], ["Ra", "4j", 0.5, 0, 0.2758], ["Bi", "2c", 0.5, 0.5, 0], ["O", "2d", 0.5, 0, 0.5], ["O", "8l", 0, 0.2147, 0.375]], "relaxed_in": "r²SCAN", "starting_structure": "a guess, made by putting other elements into another crystal's structure, with its cell estimated from like compounds, by learned potentials and a fit to DFT's volumes"}, "ground_state": {"method": "r²SCAN", "program": "our DFT code", "energy_above_hull_meV_per_atom": 0, "magnetic_order": "none"}, "run_times": {"this_property": ["Our DFT code, r²SCAN single point with Bader charges (9 atoms, 192 k-points): 21 s on 4 vCPUs (Intel Xeon)."]}}